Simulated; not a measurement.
{"formula": "RaBe2Si2O7", "space_group": "Pmn2_1", "property": "effective masses", "method": {"name": "r²SCAN without spin–orbit coupling or phonons, as the bare bands' conductivity masses, averaged over each edge's carriers at 300 K", "program": "The DFT code and BoltzTraP2 26.3.1"}, "notes": ["A carrier's mass is the harmonic mean over directions.", "The distance to the next band is the least at one k-point, among the states within 0.1 eV of the edge.", "Spin–orbit coupling on its heavy atoms can change the masses markedly.", "Coordinates of k are in the reciprocal axes of the conventional cell.", "The remaining notes are on the crystal's structure and ground state.", "Nearly all the compounds of Ra from which the hull is built are copies of like elements' compounds, so a missing competing phase is likelier than usual.", "The gap in r²SCAN is typically 20 to 30% too narrow, by our tests."], "caution": "Some of these results are doubtful; see the notes after them.", "values": {"electron_mass_mₑ": 0.41, "electron_masses_by_direction_mₑ": {"along a": 0.41, "along c": 0.41, "along b": 0.42}, "electron_density_of_states_mass_mₑ": 0.41, "effective_density_of_conduction_states_at_300_K_per_cm3": 6.5e+18, "conduction_bottom_at": "Γ", "distance_to_the_next_conduction_band_eV": 1.22, "hole_mass_mₑ": 7.8, "hole_masses_by_direction_mₑ": {"along c": 3.9, "along b": 14, "along a": 19}, "hole_density_of_states_mass_mₑ": 15, "effective_density_of_valence_states_at_300_K_per_cm3": 1.4e+21, "valence_top_at": "near k = (0.5, 0.33, 0.48)", "distance_to_the_next_valence_band_eV": 0.0}, "structure": {"cell": {"a": 11.746, "b": 4.97, "c": 4.717}, "sites": [["Ra", "2a", 0, 0.2078, 0], ["Be", "4b", 0.2486, 0.8307, 0.007], ["Si", "4b", 0.1291, 0.6769, 0.5217], ["O", "2a", 0, 0.7662, 0.4126], ["O", "4b", 0.134, 0.7348, 0.8573], ["O", "4b", 0.1428, 0.3604, 0.4571], ["O", "4b", 0.2202, 0.8707, 0.3555]], "relaxed_in": "r²SCAN", "starting_structure": "a guess, made by putting other elements into another crystal's structure, with its cell estimated from like compounds, by learned potentials and a fit to DFT's volumes"}, "ground_state": {"method": "r²SCAN", "program": "dft", "energy_above_hull_meV_per_atom": 0, "magnetic_order": "none"}, "notes_on_the_results": {"on_the_method": {"known_error": "We have no test on bands as narrow as its holes', whose masses depend strongly on the functional, and whose real carriers often hop as small polarons, while in our tests the electrons' masses of 12 semiconductors were 8% off HSE06's."}}, "run_times": {"this_property": ["r²SCAN single point with band energies, 5 runs (24 atoms, 32 k-points): from 23 s (bands at 48 k-points) to 90 s (bands at 320 k-points) on 16 vCPUs (Intel Xeon), summing to 5.3 min.", "r²SCAN single point with band energies, 2 runs (24 atoms, 32 k-points): 31 s (bands at 1 k-point) and 69 s (bands at 27 k-points) on 4 vCPUs (Intel Xeon).", "BoltzTraP2, band interpolation and Boltzmann transport (24 atoms, 5 bands, 557 irreducible k-points): 12 s on 4 vCPUs (AMD EPYC).", "Together these used 92 vCPU-minutes."]}}